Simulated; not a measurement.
{"formula": "Rb3NaIr2O9", "space_group": "P6_3/mmc", "property": "plasma frequency and Fermi velocity", "method": {"name": "r²SCAN", "program": "The DFT code and BoltzTraP2 26.3.1", "known_error": "In our tests on 28 metals, its plasma frequencies missed the measured ones by 13% in the median and were mostly too high, most of all in the magnets Fe and FeSn, at 1.7 and 2.6 times the measured."}, "notes": ["BoltzTraP2 interpolated the bands from 108 irreducible k-points. The sums over the Fermi surface are at 300 K, without spin–orbit coupling. The plasma frequency is Drude's, unscreened. All electrons are taken to have one mean free path λ, which isn't calculated. Correlations that make electrons heavier are left out.", "These are the figures of the magnetic order that is given, and can change much with that order.", "The remaining notes are on the crystal's structure and ground state.", "Without a U, r²SCAN can turn an insulating oxide or halide with moments into a metal.", "The magnetic orders were compared without spin–orbit coupling, which is strong on Ir, and can change which is lowest.", "r²SCAN can give a metal moments that are too large, or that the real one lacks, and can choose the wrong order."], "caution": "The crystal's structure or ground state is in some doubt; see the notes after the results.", "values": {"plasma_frequency_eV": 0.54, "rms_fermi_velocity_1e5_m_per_s": 0.57, "resistivity_times_mean_free_path_1e-16_ohm_m2": 101, "lowest_plasma_frequency_eV": 0.35, "highest_plasma_frequency_eV": 0.62, "resistivity_times_mean_free_path_along_best_axis_1e-16_ohm_m2": 80.9, "resistivity_times_mean_free_path_along_worst_axis_1e-16_ohm_m2": 203}, "structure": {"cell": {"a": 6.113, "c": 14.455}, "sites": [["Rb", "2b", 0, 0, 0.25], ["Rb", "4f", "1/3", "2/3", 0.0992], ["Na", "2a", 0, 0, 0], ["Ir", "4f", "1/3", "2/3", 0.6518], ["O", "6h", 0.5326, 0.0652, 0.25], ["O", "12k", 0.1841, 0.3682, 0.5903]], "relaxed_in": "r²SCAN", "starting_structure": "a guess, made by putting other elements into another crystal's structure, and relaxing or resizing it with learned potentials"}, "ground_state": {"method": "r²SCAN", "program": "dft", "energy_above_hull_meV_per_atom": 0, "magnetic_order": "antiferromagnetic"}, "notes_on_the_results": {"notes": ["The plasma frequency is 0.62 eV in the ab plane and 0.35 along c, with a root mean square of 0.54. On their own k-mesh, these sums have 0.54 states per eV and atom at the Fermi level.", "The resistivity times λ is 80.9 × 10⁻¹⁶ Ω m² in the ab plane and 203 along c, with a harmonic mean of 101.", "The remaining notes are on the crystal's structure and ground state.", "The Ir ions lie on a symmetry axis and, by a rough count from the net moment, may have their d level partly filled. Uniform strains that split it led to no clearly lower state, but no run started from a Jahn–Teller distortion that alternates from ion to ion. So r²SCAN could have missed a gap that needs such a distortion, or an order of the orbitals or charges.", "The ground state's Fermi level lies about 0.1 eV above a gap of about 0.3 eV, with 2 electrons between them for every 30 atoms."]}, "run_times": {"this_property": ["r²SCAN single point with band energies, 5 runs (30 atoms, 256 k-points, spin-polarised): from 81 s (bands at 30 k-points) to 7.1 min (bands at 320 k-points) on 16 vCPUs (Intel Xeon), summing to 18 min.", "BoltzTraP2, band interpolation and Boltzmann transport, 3 runs (30 atoms, 10 bands): from 4 s (30 irreducible k-points) to 5 s (108 irreducible k-points) on 4 vCPUs (AMD EPYC), summing to 13 s.", "Together these used 4.9 vCPU-hours."]}}